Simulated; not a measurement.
{"formula": "AgBiP2O7", "space_group": "P2_1/c", "property": "orbital make-up of the electronic states", "method": {"name": "r²SCAN, with Löwdin's projections of the states", "program": "our DFT code", "known_error": "In our tests on 61 crystals, our DFT code and VASP agreed within 0.05 eV on a centre and 1 point on a share nine times in ten, but another choice of orbitals often changes a share by 10 to 60% of itself, and typically moves a centre by 0.1 eV, or by 0.3 for an early metal's d and 0.7 for a metal's p."}, "notes": ["Our DFT code projects the states on free atoms' orbitals, made orthogonal by Löwdin's method, and our own script averages over energy, so counts and shares are approximate.", "A shell's centre is the mean energy of the middle 80% of its filled states, over all its element's atoms, and its marks are the means around their 10% and 90% points. Its count includes its share of the bonds, so a formally empty shell has one too.", "What a shell has below the lowest energy that is counted, as in the 2s bands of N, O and F, is left out, so its count can be short.", "Energies are from the valence-band top, and states are counted down to −12 eV, or −17 for Bi 6s. A shell may have gaps between its marks, so its centre is a mean and needn't be a level. Weight in a distant band can pull a mark far out, and the centre too.", "The shares of the highest filled and the lowest empty state are means over any states that are degenerate with them. Those within 0.3 eV can differ, since a flatter band nearby can outweigh that state.", "The rest of the states lies in shells that aren't named, such as most elements' outer s, or in no orbital, as between the atoms. Most metals' empty p shells aren't projected on, so their neighbours' counts and shares take in part of that weight.", "These states are calculated without spin–orbit coupling, which would split Bi 6p.", "The remaining notes are on the crystal's structure and ground state.", "r²SCAN puts Cu's and Ag's filled d levels too high, so such a compound's gap is typically 0.8 to 1.5 eV too narrow, and can close.", "With spin–orbit coupling a gap in r²SCAN is usually too narrow, so it needn't be nearer the real one than the gap without."], "caution": "The crystal's structure or ground state is in some doubt; see the notes after the results.", "structure": {"cell": {"a": 5.294, "b": 8.83, "c": 13.609, "beta": 111.89}, "sites": [["Ag", "4e", 0.1137, 0.1035, 0.4272], ["Bi", "4e", 0.4232, 0.2247, 0.7349], ["P", "4e", 0.0943, 0.5122, 0.3226], ["P", "4e", 0.2711, 0.7435, 0.9664], ["O", "4e", 0.0061, 0.6633, 0.8985], ["O", "4e", 0.1297, 0.1575, 0.8296], ["O", "4e", 0.2099, 0.055, 0.2244], ["O", "4e", 0.2141, 0.578, 0.4409], ["O", "4e", 0.2562, 0.5803, 0.2611], ["O", "4e", 0.3269, 0.7241, 0.0831], ["O", "4e", 0.4921, 0.1983, 0.565]], "relaxed_in": "r²SCAN", "starting_structure": "a guess, made by putting other elements into another crystal's structure, and relaxing or resizing it with learned potentials"}, "values": {"filled_shells": {"Ag 4d": {"electrons_per_atom": 9.9, "centre_eV": -0.96, "lower_mark_eV": -2.9, "upper_mark_eV": -0.2}, "Bi 6s": {"electrons_per_atom": 1.9, "centre_eV": -8.75, "lower_mark_eV": -11.2, "upper_mark_eV": -2.1}, "Bi 6p": {"electrons_per_atom": 1.2, "centre_eV": -5.46, "lower_mark_eV": -7.8, "upper_mark_eV": -2.3}, "P 3p": {"electrons_per_atom": 1.1, "centre_eV": -6.26, "lower_mark_eV": -9.6, "upper_mark_eV": -3.3}, "O 2p": {"electrons_per_atom": 5.0, "centre_eV": -3.92, "lower_mark_eV": -7.7, "upper_mark_eV": -1.5}}, "shares_within_0.3_eV_of_the_valence_band_top_percent": {"Ag 4d": 68, "O 2p": 28, "the rest": 2}, "shares_within_0.3_eV_of_the_conduction_band_bottom_percent": {"Bi 6p": 52, "O 2p": 8, "P 3p": 2, "Ag 4d": 1, "the rest": 36}, "shares_of_the_highest_filled_state_percent": {"Ag 4d": 65, "O 2p": 31, "Bi 6s": 1, "the rest": 2}, "shares_of_the_lowest_empty_state_percent": {"Bi 6p": 56, "O 2p": 6, "P 3p": 3, "Ag 4d": 1, "the rest": 33}}, "ground_state": {"method": "r²SCAN", "program": "our DFT code", "energy_above_hull_meV_per_atom": 0, "magnetic_order": "none"}, "notes_on_the_results": {"notes": ["The remaining notes are on the crystal's structure and ground state.", "The ground state's band edges weren't searched for again with spin–orbit coupling, so its gap with that may be too wide."]}, "run_times": {"this_property": ["Our DFT code, r²SCAN single point with density of states (44 atoms, 45 k-points, 385-point k-mesh for the density of states): 2.0 min on 16 vCPUs (AMD EPYC)."]}}